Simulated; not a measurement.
{"series": "Reactions of AlH(CH3)2 in the gas: insertion at Al–CH3", "what_changes": "the other molecule", "about": "These values are gathered from the members' own records, and the series may have further members that aren't given here. A pair of members is compared in the methods that have both. The methods disagree on it if two put it in opposite orders, each by more than any stated margin, and it's otherwise too close to tell if one is within that margin. Signs are counted likewise. A percentage is null where the mean size is within the margin. Agreement between methods doesn't show that they're right.", "quantities": [{"quantity": "the reaction's enthalpy at 298 K, in kJ/mol", "methods_and_checks": ["Single points in def2-TZVPD in PySCF, on ωB97X-D3(BJ) structures (or in a few cases ωB97X-V's) that the learned potential OrbMol-v2 proposed, with harmonic thermal terms. Each is one reaction of free molecules in the gas, which was listed by rule, and the pair may react faster in another way. Against measurements on small molecules, ωB97M-V missed three of our five marks. Its reaction enthalpies are off by 7 kJ/mol on average (8%) in 27 cases with no transition metal, which passed, and by 20 (24%) in 14 with one, which missed. Its 16 rates of abstraction are off threefold on average, which passed. Its 12 other rates are off twentyfold, and their changes between like cases by 106%, which missed. The worst are its only two of transition metals: Ti(NMe2)4 with NH3 is ten million times too slow, for no known reason, and Fe(CO)4 with H2, which changes spin, 20,000 times too fast. Its 20 activation energies are off by 7 kJ/mol (42%), which missed. In that order CCSD(T), which lacks that Ti case, is off by 6%, 16%, elevenfold, eightfold and 21%. Four more cases have no calculated rate. Nearly all the rates are of silanes and germanes, and none is of Mo, W, Ru, Rh or Ir, nor of an exchange between centres, a silylation, an addition to an oxo or a transfer of O."], "members": [{"member": "AlH(CH3)2 + GeH2 → AlH(GeH2CH3)(CH3)", "note": "Its own record has doubts.", "ωB97M-V": -152.6, "PW6B95-D3(BJ)": -159.4, "PBE0-D3(BJ)": -177.7, "r²SCAN-D4": -178.3}, {"member": "AlH(CH3)2 + SiCl2 → AlH(SiCl2CH3)(CH3)", "note": "Its own record has doubts.", "ωB97M-V": -139.3, "PW6B95-D3(BJ)": -150.4, "PBE0-D3(BJ)": -168.9, "r²SCAN-D4": -165.1}, {"member": "AlH(CH3)2 + SiF2 → AlH(SiF2CH3)(CH3)", "note": "Its own record has doubts.", "ωB97M-V": -113.8, "PW6B95-D3(BJ)": -129.9, "PBE0-D3(BJ)": -146.9, "r²SCAN-D4": -147.2}, {"member": "AlH(CH3)2 + SiH2 → AlH(SiH2CH3)(CH3)", "note": "Its own record has doubts.", "ωB97M-V": -207.4, "PW6B95-D3(BJ)": -223.9, "PBE0-D3(BJ)": -239.5, "r²SCAN-D4": -239.9}, {"member": "AlH(CH3)2 + SiHCl → AlH(SiHClCH3)(CH3)", "note": "Its own record has doubts.", "ωB97M-V": -179.8, "PW6B95-D3(BJ)": -194.7, "PBE0-D3(BJ)": -207.6, "r²SCAN-D4": -209.0}], "agreement": {"margin": 4.0, "all methods": {"on_each_member's_sign": {"agree": 5, "disagree": 0}, "on_each_pair's_order": {"agree": 10, "disagree": 0}}, "PW6B95-D3(BJ) against ωB97M-V": {"on_each_member's_sign": {"agree": 5, "disagree": 0}, "on_each_pair's_order": {"agree": 10, "disagree": 0}, "mean_difference": -13.1, "mean_absolute_difference_as_percent_of_the_mean_size": 8.2, "mean_absolute_difference_in_changes_between_members_as_percent_of_their_mean_size": 10.7}, "PBE0-D3(BJ) against ωB97M-V": {"on_each_member's_sign": {"agree": 5, "disagree": 0}, "on_each_pair's_order": {"agree": 10, "disagree": 0}, "mean_difference": -29.5, "mean_absolute_difference_as_percent_of_the_mean_size": 18.6, "mean_absolute_difference_in_changes_between_members_as_percent_of_their_mean_size": 8.9}, "r²SCAN-D4 against ωB97M-V": {"on_each_member's_sign": {"agree": 5, "disagree": 0}, "on_each_pair's_order": {"agree": 10, "disagree": 0}, "mean_difference": -29.3, "mean_absolute_difference_as_percent_of_the_mean_size": 18.5, "mean_absolute_difference_in_changes_between_members_as_percent_of_their_mean_size": 9.7}}}]}